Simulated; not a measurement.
{"material": "Pm-3m TbZn(110) on Cm AlGa₃N₄(010) [wurtzite (11-20)]", "family": "metals on semiconductors and insulators", "design": {"substrate": "AlGa3N4", "film": "TbZn", "fit": 1}, "method": "One abrupt interface between two stoichiometric slabs in vacuum, at 0 K, with the film strained to the substrate. Indices are on the axes of each space group's standard setting. Each crystal was relaxed beforehand in r²SCAN+rVV10 in VASP. The learned potential PET-MAD ranked its faces and endings, and with D3 chose the arrangement, and but for magnetic metals and some other magnets set the film's thinning and inner displacements and each slab's far face, which DFT holds as they are. r²SCAN+rVV10 in our DFT code (PAW, 480 eV, dipole correction) relaxed up to 6 Å on each side of the interface, and the same atoms of each slab alone, for up to three pairs of endings. The values are those of the pair with the highest work of separation less the cost of its two cuts, which is the potential's less what the bare slabs gain in DFT. Band edges are those of the unstrained bulk crystals in HSE06, plus any spin–orbit shift from r²SCAN in VASP, lined up by the atoms' potentials in each slab's middle, and followed to the interface along any field there.", "check_against_measurements": {"summary": "The barriers were compared with published measurements on 249 pairs, whatever face was measured and with a pair's two barriers related by its measured gap, and were 0.45 eV off for electrons and 0.53 for holes (root mean square), with the largest misses on wide gaps. Their differences between two substrates under one metal beat predicting none, though for electrons only narrowly without the gaps of over 5 eV, but those between two metals on one substrate didn't: they were 0.44 eV off against 0.38, though 70% of those measured at 0.2 eV or more had the right sign. The works were compared with those of 62 pairs, mostly from liquid drops on ceramics or glass and then raised by 28% (the median by which the solid metals' calculated surface energies exceed their liquids' measured surface tensions), and were 0.76 J/m² too high on average, most of all on nitrides, SiC and diamond, and their differences were worse than predicting none (1.04 against 0.54 J/m²). The dipole is unchecked. Where two metals' barriers were calculated to differ by 0.65 eV or more, the measured difference was typically a third of that, so a ranking of metals is the calculation's, and may not hold in real contacts. The 25 electron barriers that were calculated at 0.6 eV or less, with 1.5 eV or more for holes, were 0.5 eV too low on average. About a fifth of the library was added after this comparison: most of its magnets, ordered alloys and semimetals, every crystal of over 24 atoms, and those with Pr, Nd or a noble gas. Eleven electron barriers with those metals, seven of them Cr's, were then 0.77 eV off, or 0.43 without Cr on BN, which was 2.2 eV too low. Three more were stopped unfinished.", "properties": {"electron barrier": {"bar": "missed, with an error in a change of substrate of 0.63 eV, against a bar of 0.40 and 1.31 for predicting no change", "least_change_taken_as_resolved": "0.65 eV"}, "hole barrier": {"bar": "missed, with an error in a change of substrate of 0.80 eV, against a bar of 0.40 and 1.71 for predicting no change", "least_change_taken_as_resolved": "0.8 eV"}}, "failed": {"a barrier's change between two metals on one substrate": "an error of 0.44 eV, against a bar of 0.40 and 0.38 for predicting no change", "work of separation": "an error in a change of 1.04 J/m², against a bar of 0.45 and 0.54 for predicting no change"}}, "known_limit": "Against measurements of liquid metals on crystals with a gap, this method's works of separation did worse than predicting no change. They are those of ideal, clean faces, and can be many times the measured ones, above all on diamond, SiC and nitrides. Where our DFT code holds a lanthanide's 4f shell in the core, it uses pslibrary's PAW files with an added f projector. That projector was set by agreement with VASP, so a repeat in VASP isn't wholly independent. Our DFT code often warns that a k-mesh, which is shifted off Γ, lacks the crystal's symmetry. For 107 bulk crystals with that warning, the HSE06 gaps were within 0.1 eV of VASP's. Its effect on the slabs is untested.", "warnings": ["The 4f electrons of Tb are held in the core, as for a trivalent atom, by pslibrary's PAW files with an added f projector that was set by agreement with VASP.", "AlGa₃N₄ is a small ordered cell, which stands for a crystal whose mixed atoms are usually disordered. Its gap and band edges may differ from a random one's by a few tenths of an eV.", "Nothing tests how far the two crystals would react in time, or whether this interface could be grown. Other faces, endings or oxygen contents can give very different values."], "substrate": {"formula": "AlGa3N4", "space_group": "Cm", "lattice_lengths_A": [11.642, 3.161, 5.475], "face": "(010)", "cells_in_the_ending": 1, "outer_planes_before_relaxing": "AlGa₃N₄, AlGa₃N₄ at 1.6 Å", "on_the_relaxed_bare_face": "each element's outermost atom lies at a depth of 0.0 Å for N, 0.2 Å for Ga and 0.3 Å for Al", "hse06_gap_eV": 3.73, "r2scan_rvv10_gap_without_spin_orbit_coupling_eV": 2.87, "spin_orbit_coupling_included": true, "bare_ionisation_energy_eV": 6.68, "bare_electron_affinity_eV": 2.95}, "film": {"formula": "TbZn", "space_group": "Pm-3m", "lattice_lengths_A": [3.546, 3.546, 3.546], "face": "(110)", "cells_in_the_ending": 1, "outer_planes_before_relaxing": "TbZn, TbZn at 2.5 Å", "on_the_relaxed_bare_face": "each element's outermost atom lies at a depth of 0.0 Å for Tb and 0.0 Å for Zn", "note": "The lattice lengths are the unstrained crystal's, and the bare levels the strained film's.", "bare_work_function_eV": 3.6}, "fit": "6 cells of TbZn(110) on 2 of AlGa₃N₄(010), with [1-10] along [101], in 112.5 Å² and 252 atoms; the film is strained by +2.9% and +2.4% in the plane and −1.9% along its normal", "values": {"electron_barrier_eV": 1.39, "hole_barrier_eV": 2.34, "work_of_separation_J_per_m2": 2.19, "shortest_distance_across_A": 2.17, "interface_dipole_eV": -0.74}, "standard_errors": {}, "definitions": {"electron_barrier_eV": "The substrate's conduction edge less the Fermi level.", "hole_barrier_eV": "The Fermi level less the substrate's valence edge.", "work_of_separation_J_per_m2": "The energy to part the interface into two relaxed slabs, with the film still strained.", "shortest_distance_across_A": "The shortest distance between an atom of the substrate and one of the film.", "interface_dipole_eV": "How far joining raises the film's levels against the substrate's, from where a common vacuum level puts them."}, "search": ["the learned potential PET-MAD, with D3's dispersion, relaxed 32 placings, and has a work of separation of 2.24 J/m² for this one", "AlGa₃N₄ ends, before relaxing and in one cell of its face, in AlGa₃N₄, AlGa₃N₄ at 1.6 Å", "TbZn ends, before relaxing and in one cell of its face, in TbZn, TbZn at 2.5 Å", "AlGa₃N₄'s indices are on its ordered cell's axes, and its (010) is the (11-20) face of its parent wurtzite", "the potential has no spin, and was given Y in place of Tb"], "other_endings": [], "bonding": "shortest distance across 2.17 Å (Zn–N, the film's atom first); contacts within 1.17 times their covalent radii and 0.7 Å of both atoms' shortest: Zn–N 2.7 per nm² at 2.17–2.25 Å, Tb–N 7.1 per nm² at 2.26–2.76 Å, Zn–Ga 4.4 per nm² at 2.51–2.84 Å, Tb–Ga 4.4 per nm² at 2.67–2.95 Å, Zn–Al 1.8 per nm² at 2.69–2.83 Å, Tb–Al 1.8 per nm² at 2.73–2.91 Å", "structure": {"cell_A": [[0.001, 10.274, 0.0], [-10.951, 0.0, 0.0], [0.0, 0.0, 43.2]], "symbols": "Ga Ga Ga Al N N N N Ga Ga Ga Al N N N N Ga Ga Ga Al N N N N Ga Ga Ga Al N N N N Ga Ga Ga Al N N N N Ga Ga Ga Al N N N N Ga Ga Ga Al N N N N Ga Ga Ga Al N N N N Ga Ga Ga Al N N N N Ga Ga Ga Al N N N N Ga Ga Ga Al N N N N Ga Ga Ga Al N N N N Ga Ga Ga Al N N N N Ga Ga Ga Al N N N N Ga Ga Ga Al N N N N Ga Ga Ga Al N N N N Ga Ga Ga Al N N N N Ga Ga Ga Al N N N N Ga Ga Ga Al N N N N Ga Ga Ga Al N N N N Ga Ga Ga Al N N N N Ga Ga Ga Al N N N N Ga Ga Ga Al N N N N Ga Ga Ga Al N N N N Tb Zn Tb Zn Tb Zn Tb Zn Tb Zn Tb Zn Tb Zn Tb Zn Tb Zn Tb Zn Tb Zn Tb Zn Tb Zn Tb Zn Tb Zn Tb Zn Tb Zn Tb Zn Tb Zn Tb Zn Tb Zn Tb Zn Tb Zn Tb Zn Tb Zn Tb Zn Tb Zn Tb Zn Tb Zn Tb Zn", "substrate_atoms": 192, "positions_from_the_learned_potential_A": [[-2.94, 5.03, 7.2], [-4.39, 2.45, 7.22], [-2.92, 10.17, 7.2], [-4.38, 7.61, 7.24], [-2.72, 3.22, 7.06], [-4.6, 0.65, 6.95], [-2.76, 8.36, 7.01], [-4.57, 5.85, 6.99], [-0.03, 0.0, 8.52], [-1.81, 7.72, 8.53], [-5.49, 5.15, 8.52], [-1.81, 2.59, 8.55], [-5.44, 8.32, 8.59], [-1.83, 5.78, 8.56], [-0.04, 3.2, 8.57], [-1.83, 0.69, 8.56], [-2.74, 5.14, 10.17], [-4.56, 2.58, 10.18], [-2.74, 0.01, 10.18], [-4.55, 7.72, 10.18], [-2.69, 3.17, 10.16], [-4.58, 0.63, 10.14], [-2.76, 8.34, 10.15], [-4.57, 5.81, 10.15], [0.0, 10.27, 11.74], [-1.82, 7.72, 11.74], [-5.47, 5.16, 11.74], [-1.82, 2.59, 11.74], [-5.43, 8.31, 11.74], [-1.82, 5.77, 11.74], [-0.03, 3.21, 11.74], [-1.82, 0.69, 11.74], [-2.74, 5.14, 13.32], [-4.56, 2.58, 13.32], [-2.73, 0.02, 13.32], [-4.56, 7.72, 13.32], [-2.7, 3.17, 13.32], [-4.56, 0.64, 13.32], [-2.77, 8.34, 13.32], [-4.55, 5.83, 13.32], [0.0, 10.27, 14.9], [-1.82, 7.72, 14.9], [-5.47, 5.16, 14.9], [-1.82, 2.59, 14.9], [-5.43, 8.31, 14.9], [-1.82, 5.77, 14.9], [-0.03, 3.21, 14.9], [-1.82, 0.69, 14.9], [-2.74, 5.14, 16.48], [-4.56, 2.58, 16.48], [-2.73, 0.02, 16.48], [-4.56, 7.72, 16.48], [-2.7, 3.17, 16.48], [-4.56, 0.64, 16.48], [-2.77, 8.34, 16.48], [-4.55, 5.83, 16.48], [0.0, 10.27, 18.06], [-1.82, 7.72, 18.06], [-5.47, 5.16, 18.06], [-1.82, 2.59, 18.06], [-5.43, 8.31, 18.06], [-1.82, 5.77, 18.06], [-0.03, 3.21, 18.06], [-1.82, 0.69, 18.06], [-2.74, 5.14, 19.64], [-4.56, 2.58, 19.63], [-2.73, 0.02, 19.63], [-4.56, 7.72, 19.64], [-2.71, 3.18, 19.63], [-4.56, 0.64, 19.65], [-2.78, 8.34, 19.64], [-4.56, 5.82, 19.65], [-0.01, 10.27, 21.21], [-1.85, 7.72, 21.2], [-5.45, 5.15, 21.22], [-1.84, 2.59, 21.18], [-5.42, 8.31, 21.24], [-1.83, 5.78, 21.23], [-0.06, 3.2, 21.16], [-1.83, 0.69, 21.23], [-2.72, 5.16, 22.83], [-4.58, 2.57, 22.86], [-2.72, 0.02, 22.82], [-4.6, 7.71, 22.86], [-2.73, 3.2, 22.77], [-4.57, 0.62, 22.84], [-2.81, 8.35, 22.82], [-4.56, 5.81, 22.84], [-10.88, 10.2, 24.44], [-1.76, 7.79, 24.32], [-5.45, 5.12, 24.42], [-1.71, 2.6, 24.19], [-5.56, 8.26, 24.42], [-1.79, 5.79, 24.42], [-10.93, 3.15, 24.23], [-1.79, 0.73, 24.39], [-8.41, 5.03, 7.2], [-9.87, 2.45, 7.22], [-8.39, 10.17, 7.2], [-9.86, 7.61, 7.24], [-8.2, 3.22, 7.06], [-10.07, 0.65, 6.95], [-8.24, 8.36, 7.01], [-10.05, 5.85, 6.99], [-5.5, 0.0, 8.52], [-7.28, 7.72, 8.53], [-0.01, 5.15, 8.52], [-7.29, 2.59, 8.55], [-10.91, 8.32, 8.59], [-7.3, 5.78, 8.56], [-5.52, 3.2, 8.57], [-7.3, 0.69, 8.56], [-8.22, 5.14, 10.17], [-10.03, 2.58, 10.18], [-8.21, 0.01, 10.18], [-10.03, 7.72, 10.18], [-8.17, 3.17, 10.16], [-10.05, 0.63, 10.14], [-8.24, 8.34, 10.15], [-10.04, 5.81, 10.15], [-5.47, 10.27, 11.74], [-7.3, 7.72, 11.74], [-10.94, 5.16, 11.74], [-7.3, 2.59, 11.74], [-10.91, 8.31, 11.74], [-7.3, 5.77, 11.74], [-5.51, 3.21, 11.74], [-7.29, 0.69, 11.74], [-8.21, 5.14, 13.32], [-10.04, 2.58, 13.32], [-8.2, 0.02, 13.32], [-10.03, 7.72, 13.32], [-8.17, 3.17, 13.32], [-10.04, 0.64, 13.32], [-8.25, 8.34, 13.32], [-10.03, 5.83, 13.32], [-5.47, 10.27, 14.9], [-7.3, 7.72, 14.9], [-10.94, 5.16, 14.9], [-7.3, 2.59, 14.9], [-10.91, 8.31, 14.9], [-7.3, 5.77, 14.9], [-5.51, 3.21, 14.9], [-7.29, 0.69, 14.9], [-8.21, 5.14, 16.48], [-10.04, 2.58, 16.48], [-8.2, 0.02, 16.48], [-10.03, 7.72, 16.48], [-8.17, 3.17, 16.48], [-10.04, 0.64, 16.48], [-8.25, 8.34, 16.48], [-10.03, 5.83, 16.48], [-5.47, 10.27, 18.06], [-7.3, 7.72, 18.06], [-10.94, 5.16, 18.06], [-7.3, 2.59, 18.06], [-10.91, 8.31, 18.06], [-7.3, 5.77, 18.06], [-5.51, 3.21, 18.06], [-7.29, 0.69, 18.06], [-8.21, 5.14, 19.64], [-10.03, 2.58, 19.61], [-8.2, 0.02, 19.63], [-10.03, 7.72, 19.61], [-8.17, 3.19, 19.62], [-10.03, 0.64, 19.64], [-8.25, 8.35, 19.63], [-10.02, 5.82, 19.65], [-5.46, 10.27, 21.22], [-7.27, 7.73, 21.17], [-10.95, 5.15, 21.21], [-7.27, 2.6, 21.15], [-10.94, 8.31, 21.15], [-7.28, 5.79, 21.24], [-5.49, 3.2, 21.25], [-7.28, 0.7, 21.22], [-8.2, 5.19, 22.83], [-10.02, 2.57, 22.68], [-8.21, 0.06, 22.79], [-10.04, 7.7, 22.67], [-8.2, 3.23, 22.66], [-10.04, 0.64, 22.8], [-8.28, 8.39, 22.67], [-10.02, 5.81, 22.81], [-5.46, 10.24, 24.43], [-7.5, 7.91, 24.32], [-10.88, 5.06, 24.46], [-7.38, 2.66, 24.19], [-10.88, 8.29, 24.18], [-7.35, 5.81, 24.52], [-5.58, 3.13, 24.45], [-7.36, 0.75, 24.47], [-6.9, 6.83, 36.25], [-8.72, 9.39, 36.23], [-6.89, 9.4, 33.82], [-8.72, 6.83, 33.86], [-6.9, 6.83, 31.38], [-8.72, 9.4, 31.38], [-7.01, 9.37, 28.92], [-8.73, 6.86, 28.89], [-6.57, 6.71, 26.54], [-8.51, 9.78, 25.98], [-6.9, 1.69, 36.25], [-8.72, 4.26, 36.23], [-6.89, 4.26, 33.82], [-8.72, 1.69, 33.86], [-6.9, 1.69, 31.38], [-8.72, 4.26, 31.38], [-7.0, 4.24, 28.93], [-8.74, 1.73, 28.92], [-6.55, 1.6, 26.57], [-8.45, 4.55, 25.95], [-10.55, 6.83, 36.25], [-1.42, 9.39, 36.23], [-10.54, 9.4, 33.82], [-1.42, 6.83, 33.86], [-10.55, 6.83, 31.38], [-1.42, 9.4, 31.38], [-10.66, 9.56, 28.79], [-1.39, 6.95, 28.83], [-10.2, 7.41, 26.11], [-1.86, 8.64, 26.82], [-10.55, 1.69, 36.25], [-1.42, 4.26, 36.23], [-10.54, 4.26, 33.82], [-1.42, 1.69, 33.86], [-10.55, 1.69, 31.38], [-1.42, 4.26, 31.38], [-10.65, 4.43, 28.77], [-1.38, 1.82, 28.83], [-10.19, 2.24, 26.13], [-1.86, 3.52, 26.78], [-3.25, 6.83, 36.25], [-5.07, 9.39, 36.23], [-3.24, 9.4, 33.82], [-5.07, 6.83, 33.86], [-3.25, 6.83, 31.38], [-5.07, 9.4, 31.38], [-3.39, 9.35, 29.05], [-5.04, 6.82, 29.02], [-3.0, 6.15, 26.25], [-4.71, 8.95, 26.43], [-3.25, 1.69, 36.25], [-5.07, 4.26, 36.23], [-3.24, 4.26, 33.82], [-5.07, 1.69, 33.86], [-3.25, 1.69, 31.38], [-5.07, 4.26, 31.38], [-3.4, 4.21, 29.03], [-5.02, 1.68, 29.03], [-2.98, 1.0, 26.27], [-4.62, 3.76, 26.36]], "relaxed_positions_A": [[-2.94, 5.03, 7.2], [-4.39, 2.45, 7.22], [-2.92, 10.17, 7.2], [-4.38, 7.61, 7.24], [-2.72, 3.22, 7.06], [-4.6, 0.65, 6.95], [-2.76, 8.36, 7.01], [-4.57, 5.85, 6.99], [-0.03, 0.0, 8.52], [-1.81, 7.72, 8.53], [-5.49, 5.15, 8.52], [-1.81, 2.59, 8.55], [-5.44, 8.32, 8.59], [-1.83, 5.78, 8.56], [-0.04, 3.2, 8.57], [-1.83, 0.69, 8.56], [-2.74, 5.14, 10.17], [-4.56, 2.58, 10.18], [-2.74, 0.01, 10.18], [-4.55, 7.72, 10.18], [-2.69, 3.17, 10.16], [-4.58, 0.63, 10.14], [-2.76, 8.34, 10.15], [-4.57, 5.81, 10.15], [0.0, 10.27, 11.74], [-1.82, 7.72, 11.74], [-5.47, 5.16, 11.74], [-1.82, 2.59, 11.74], [-5.43, 8.31, 11.74], [-1.82, 5.77, 11.74], [-0.03, 3.21, 11.74], [-1.82, 0.69, 11.74], [-2.74, 5.14, 13.32], [-4.56, 2.58, 13.32], [-2.73, 0.02, 13.32], [-4.56, 7.72, 13.32], [-2.7, 3.17, 13.32], [-4.56, 0.64, 13.32], [-2.77, 8.34, 13.32], [-4.55, 5.83, 13.32], [0.0, 10.27, 14.9], [-1.82, 7.72, 14.9], [-5.47, 5.16, 14.9], [-1.82, 2.59, 14.9], [-5.43, 8.31, 14.9], [-1.82, 5.77, 14.9], [-0.03, 3.21, 14.9], [-1.82, 0.69, 14.9], [-2.74, 5.14, 16.48], [-4.56, 2.58, 16.48], [-2.73, 0.02, 16.48], [-4.56, 7.72, 16.48], [-2.7, 3.17, 16.48], [-4.56, 0.64, 16.48], [-2.77, 8.34, 16.48], [-4.55, 5.83, 16.48], [0.0, 10.27, 18.06], [-1.82, 7.72, 18.06], [-5.47, 5.16, 18.06], [-1.82, 2.59, 18.06], [-5.43, 8.31, 18.06], [-1.82, 5.77, 18.06], [-0.03, 3.21, 18.06], [-1.82, 0.69, 18.06], [-2.74, 5.14, 19.65], [-4.56, 2.58, 19.64], [-2.73, 0.02, 19.64], [-4.56, 7.72, 19.65], [-2.71, 3.18, 19.63], [-4.56, 0.64, 19.65], [-2.78, 8.34, 19.64], [-4.56, 5.82, 19.65], [-0.01, 10.26, 21.22], [-1.85, 7.72, 21.23], [-5.45, 5.15, 21.24], [-1.85, 2.58, 21.2], [-5.42, 8.31, 21.25], [-1.84, 5.77, 21.24], [-0.06, 3.2, 21.16], [-1.83, 0.68, 21.24], [-2.71, 5.15, 22.86], [-4.58, 2.57, 22.88], [-2.72, 0.02, 22.85], [-4.6, 7.71, 22.88], [-2.73, 3.19, 22.78], [-4.57, 0.62, 22.84], [-2.8, 8.35, 22.83], [-4.56, 5.81, 22.84], [-10.86, 10.2, 24.45], [-1.76, 7.78, 24.36], [-5.46, 5.13, 24.43], [-1.71, 2.61, 24.23], [-5.58, 8.27, 24.44], [-1.78, 5.77, 24.45], [-10.92, 3.15, 24.24], [-1.77, 0.72, 24.41], [-8.41, 5.03, 7.2], [-9.87, 2.45, 7.22], [-8.39, 10.17, 7.2], [-9.86, 7.61, 7.24], [-8.2, 3.22, 7.06], [-10.07, 0.65, 6.95], [-8.24, 8.36, 7.01], [-10.05, 5.85, 6.99], [-5.5, 0.0, 8.52], [-7.28, 7.72, 8.53], [-0.01, 5.15, 8.52], [-7.29, 2.59, 8.55], [-10.91, 8.32, 8.59], [-7.3, 5.78, 8.56], [-5.52, 3.2, 8.57], [-7.3, 0.69, 8.56], [-8.22, 5.14, 10.17], [-10.03, 2.58, 10.18], [-8.21, 0.01, 10.18], [-10.03, 7.72, 10.18], [-8.17, 3.17, 10.16], [-10.05, 0.63, 10.14], [-8.24, 8.34, 10.15], [-10.04, 5.81, 10.15], [-5.47, 10.27, 11.74], [-7.3, 7.72, 11.74], [-10.94, 5.16, 11.74], [-7.3, 2.59, 11.74], [-10.91, 8.31, 11.74], [-7.3, 5.77, 11.74], [-5.51, 3.21, 11.74], [-7.29, 0.69, 11.74], [-8.21, 5.14, 13.32], [-10.04, 2.58, 13.32], [-8.2, 0.02, 13.32], [-10.03, 7.72, 13.32], [-8.17, 3.17, 13.32], [-10.04, 0.64, 13.32], [-8.25, 8.34, 13.32], [-10.03, 5.83, 13.32], [-5.47, 10.27, 14.9], [-7.3, 7.72, 14.9], [-10.94, 5.16, 14.9], [-7.3, 2.59, 14.9], [-10.91, 8.31, 14.9], [-7.3, 5.77, 14.9], [-5.51, 3.21, 14.9], [-7.29, 0.69, 14.9], [-8.21, 5.14, 16.48], [-10.04, 2.58, 16.48], [-8.2, 0.02, 16.48], [-10.03, 7.72, 16.48], [-8.17, 3.17, 16.48], [-10.04, 0.64, 16.48], [-8.25, 8.34, 16.48], [-10.03, 5.83, 16.48], [-5.47, 10.27, 18.06], [-7.3, 7.72, 18.06], [-10.94, 5.16, 18.06], [-7.3, 2.59, 18.06], [-10.91, 8.31, 18.06], [-7.3, 5.77, 18.06], [-5.51, 3.21, 18.06], [-7.29, 0.69, 18.06], [-8.21, 5.14, 19.64], [-10.04, 2.58, 19.61], [-8.2, 0.02, 19.64], [-10.04, 7.72, 19.61], [-8.18, 3.18, 19.61], [-10.04, 0.64, 19.64], [-8.24, 8.34, 19.62], [-10.03, 5.82, 19.64], [-5.46, 10.27, 21.24], [-7.26, 7.72, 21.17], [-10.95, 5.15, 21.22], [-7.27, 2.59, 21.15], [-10.95, 8.31, 21.15], [-7.28, 5.78, 21.23], [-5.49, 3.2, 21.25], [-7.27, 0.7, 21.22], [-8.2, 5.18, 22.82], [-10.03, 2.56, 22.69], [-8.21, 0.05, 22.79], [-10.04, 7.7, 22.68], [-8.2, 3.22, 22.66], [-10.03, 0.63, 22.79], [-8.28, 8.38, 22.67], [-10.02, 5.81, 22.8], [-5.46, 10.25, 24.45], [-7.52, 7.88, 24.32], [-10.86, 5.06, 24.47], [-7.39, 2.66, 24.18], [-10.88, 8.29, 24.19], [-7.36, 5.79, 24.51], [-5.6, 3.14, 24.47], [-7.36, 0.74, 24.47], [-6.89, 6.88, 36.26], [-8.71, 9.44, 36.24], [-6.88, 9.45, 33.83], [-8.71, 6.88, 33.87], [-6.88, 6.88, 31.39], [-8.71, 9.45, 31.39], [-7.02, 9.45, 28.94], [-8.75, 6.94, 28.9], [-6.56, 6.77, 26.54], [-8.49, 9.81, 25.97], [-6.89, 1.74, 36.26], [-8.71, 4.31, 36.24], [-6.88, 4.31, 33.83], [-8.71, 1.74, 33.87], [-6.88, 1.74, 31.39], [-8.71, 4.31, 31.39], [-7.02, 4.31, 28.94], [-8.76, 1.81, 28.95], [-6.56, 1.66, 26.58], [-8.45, 4.59, 25.96], [-10.54, 6.88, 36.26], [-1.41, 9.44, 36.24], [-10.53, 9.45, 33.83], [-1.41, 6.88, 33.87], [-10.53, 6.88, 31.39], [-1.41, 9.45, 31.39], [-10.66, 9.58, 28.79], [-1.4, 7.01, 28.86], [-10.19, 7.4, 26.14], [-1.89, 8.68, 26.78], [-10.54, 1.74, 36.26], [-1.41, 4.31, 36.24], [-10.53, 4.31, 33.83], [-1.41, 1.74, 33.87], [-10.53, 1.74, 31.39], [-1.41, 4.31, 31.39], [-10.67, 4.47, 28.78], [-1.39, 1.88, 28.88], [-10.19, 2.24, 26.18], [-1.89, 3.56, 26.74], [-3.24, 6.88, 36.26], [-5.06, 9.44, 36.24], [-3.23, 9.45, 33.83], [-5.06, 6.88, 33.87], [-3.23, 6.88, 31.39], [-5.06, 9.45, 31.39], [-3.41, 9.42, 29.06], [-5.05, 6.89, 29.03], [-3.03, 6.18, 26.29], [-4.67, 8.94, 26.44], [-3.24, 1.74, 36.26], [-5.06, 4.31, 36.24], [-3.23, 4.31, 33.83], [-5.06, 1.74, 33.87], [-3.23, 1.74, 31.39], [-5.06, 4.31, 31.39], [-3.42, 4.28, 29.05], [-5.04, 1.74, 29.04], [-2.99, 1.03, 26.31], [-4.63, 3.78, 26.39]], "largest_force_eV_per_A": 0.079}, "run_times": ["structure search with the learned potential PET-MAD and D3 (252 atoms): 592 s on 16 vCPUs (AMD EPYC).", "r²SCAN+rVV10 potentials and edges of a bulk crystal in our DFT code (8 atoms): 8 s on 16 vCPUs (Intel Xeon).", "HSE06 band edges of a bulk crystal in our DFT code (8 atoms): 14 s on 16 vCPUs (Intel Xeon).", "r²SCAN+rVV10 relaxation of a slab in our DFT code, 3 runs (60 to 252 atoms): 19 to 685 s each on 16 vCPUs (AMD EPYC, Intel Xeon).", "r²SCAN+rVV10 single point of a slab in our DFT code (252 atoms): 525 s on 60 vCPUs (AMD EPYC).", "r²SCAN+rVV10 single point of a slab in our DFT code, 2 runs (60 to 192 atoms): 61 to 300 s each on 16 vCPUs (Intel Xeon)."]}